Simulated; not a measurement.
{"formula": "Rb2CrTe3O12", "space_group": "R-3m", "property": "orbital make-up of the electronic states", "method": {"name": "r²SCAN, with Löwdin's projections of the states", "program": "our DFT code", "known_error": "In our tests on 61 crystals, our DFT code and VASP agreed within 0.05 eV on a centre and 1 point on a share nine times in ten, but another choice of orbitals often changes a share by 10 to 60% of itself, and typically moves a centre by 0.1 eV, or by 0.3 for an early metal's d and 0.7 for a metal's p."}, "notes": ["Our DFT code projects the states on free atoms' orbitals, made orthogonal by Löwdin's method, and our own script averages over energy, so counts and shares are approximate.", "A shell's centre is the mean energy of the middle 80% of its filled states, over all its element's atoms, and its marks are the means around their 10% and 90% points. Its count includes its share of the bonds, so a formally empty shell has one too.", "What a shell has below the lowest energy that is counted, as in the 2s bands of N, O and F, is left out, so its count can be short.", "Energies are from the valence-band top, and states are counted down to −12 eV, or −17 for Rb 4p and Te 5s. A shell may have gaps between its marks, so its centre is a mean and needn't be a level. Weight in a distant band can pull a mark far out, and the centre too.", "The shares of the highest filled and the lowest empty state are means over any states that are degenerate with them. Those within 0.3 eV can differ, since a flatter band nearby can outweigh that state.", "The rest of the states lies in shells that aren't named, such as most elements' outer s, or in no orbital, as between the atoms. Most metals' empty p shells aren't projected on, so their neighbours' counts and shares take in part of that weight.", "These states are calculated without spin–orbit coupling, which would split Rb 4p and Te 5p.", "The remaining notes are on the crystal's structure and ground state.", "r²SCAN can choose the wrong magnetic order, or give one to a crystal that really has none."], "caution": "The crystal's structure or ground state is in some doubt; see the notes after the results.", "structure": {"cell": {"a": 7.169, "c": 17.097}, "sites": [["Rb", "6c", 0, 0, 0.3691], ["Cr", "3a", 0, 0, 0], ["Te", "9d", 0.5, 0, 0.5], ["O", "18h", 0.1279, 0.8721, 0.9394], ["O", "18h", 0.1314, 0.8686, 0.1941]], "relaxed_in": "r²SCAN", "starting_structure": "a guess, made by putting other elements into another crystal's structure, and relaxing or resizing it with learned potentials"}, "values": {"filled_shells": {"Rb 4p": {"electrons_per_atom": 6.0, "centre_eV": -9.28, "lower_mark_eV": -9.4, "upper_mark_eV": -9.2}, "Cr 3d": {"electrons_per_atom": 3.9, "centre_eV": -3.1, "lower_mark_eV": -6.4, "upper_mark_eV": -0.2}, "Te 5s": {"electrons_per_atom": 0.7, "centre_eV": -10.74, "lower_mark_eV": -12.0, "upper_mark_eV": -6.5}, "Te 5p": {"electrons_per_atom": 1.3, "centre_eV": -6.66, "lower_mark_eV": -9.2, "upper_mark_eV": -3.9}, "O 2p": {"electrons_per_atom": 5.0, "centre_eV": -3.36, "lower_mark_eV": -7.2, "upper_mark_eV": -1.4}}, "shares_within_0.3_eV_of_the_valence_band_top_percent": {"Cr 3d": 47, "O 2p": 47, "Te 5p": 1, "Te 5s": 1, "the rest": 4}, "shares_within_0.3_eV_of_the_conduction_band_bottom_percent": {"Cr 3d": 62, "O 2p": 32, "Te 5p": 2, "Te 5s": 1, "the rest": 5}, "shares_of_the_highest_filled_state_percent": {"O 2p": 49, "Cr 3d": 46, "the rest": 4}, "shares_of_the_lowest_empty_state_percent": {"Cr 3d": 65, "O 2p": 24, "Te 5p": 4, "Te 5s": 1, "the rest": 6}}, "ground_state": {"method": "r²SCAN", "program": "our DFT code", "energy_above_hull_meV_per_atom": 0, "magnetic_order": "antiferromagnetic"}, "notes_on_the_results": {"notes": ["The highest energy at which Rb 4p holds most of the states is −9.12 eV, with no empty range between that and the next filled states.", "The remaining notes are on the crystal's structure and ground state.", "In its magnetic order, a distortion strains the crystal by up to 0.4% and shifts atoms by up to 0.03 Å, which is averaged out in the structure that is given.", "Without a U, the gap in r²SCAN of a compound with moments on an open d shell can be several times too narrow."]}, "run_times": {"this_property": ["Our DFT code, r²SCAN single point with density of states (36 atoms, 5×5×5 k-mesh, 10×10×10 k-mesh for the density of states, spin-polarised): 3.8 min on 16 vCPUs (AMD EPYC)."]}}